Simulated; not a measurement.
{"series": "The size of Au on a site of Zn in crystals with a gap, at the charge +1", "what_changes": "the host", "about": "These values are gathered from the members' own records, and the series may have further members that aren't given here. A pair of members is compared in the methods that have both. The methods disagree on it if two put it in opposite orders, each by more than any stated margin, and it's otherwise too close to tell if one is within that margin. Signs are counted likewise. A percentage is null where the mean size is within the margin. Agreement between methods doesn't show that they're right.", "quantities": [{"quantity": "the relaxation volume with the Fermi level tied to the conduction band's edge, in Å³", "methods_and_checks": ["Plane-wave PAW DFT, from supercells' stresses, with each method on its own lattice. Against measurements, and as a share of their mean size, HSE06 missed the volumes of 12 dopants in Si, Ge, GaAs and diamond by 20% on average, the pressure shifts of 16 levels in Si, Ge, GaAs and InP by 19%, and the traceless dipoles of 6 defects in Si and diamond by 26%, with every clear sign right. Most of those levels' shifts are largely the band's own. No other host was checked, and so no oxide or nitride."], "members": [{"member": "wurtzite ZnO", "HSE06": 14.8, "DD-r²SCAN": 13.9, "r²SCAN": 13.9}, {"member": "zinc-blende ZnS", "HSE06": 17.6, "DD-r²SCAN": 17.4, "r²SCAN": 16.4}, {"member": "zinc-blende ZnSe", "HSE06": 19.1, "DD-r²SCAN": 18.8, "r²SCAN": 17.6}], "agreement": {"margin": 0.7, "all methods": {"on_each_member's_sign": {"agree": 3, "disagree": 0}, "on_each_pair's_order": {"agree": 3, "disagree": 0}}, "DD-r²SCAN against HSE06": {"on_each_member's_sign": {"agree": 3, "disagree": 0}, "on_each_pair's_order": {"agree": 3, "disagree": 0}, "mean_difference": -0.467, "mean_absolute_difference_as_percent_of_the_mean_size": 2.7, "mean_absolute_difference_in_changes_between_members_as_percent_of_their_mean_size": 16.3}, "r²SCAN against HSE06": {"on_each_member's_sign": {"agree": 3, "disagree": 0}, "on_each_pair's_order": {"agree": 3, "disagree": 0}, "mean_difference": -1.2, "mean_absolute_difference_as_percent_of_the_mean_size": 7.0, "mean_absolute_difference_in_changes_between_members_as_percent_of_their_mean_size": 14.0}}}]}